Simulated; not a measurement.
{"formula": "Nb2Ni9Au", "space_group": "P4/mmm", "property": "plasma frequency and Fermi velocity", "method": {"name": "r²SCAN", "program": "The DFT code and BoltzTraP2 26.3.1", "known_error": "In our tests on 28 metals, its plasma frequencies missed the measured ones by 13% in the median and were mostly too high, most of all in the magnets Fe and FeSn, at 1.7 and 2.6 times the measured."}, "notes": ["BoltzTraP2 interpolated the bands from 889 irreducible k-points. The sums over the Fermi surface are at 300 K, without spin–orbit coupling. The plasma frequency is Drude's, unscreened. All electrons are taken to have one mean free path λ, which isn't calculated. Correlations that make electrons heavier are left out."], "structure": {"cell": {"a": 3.644, "c": 10.938}, "sites": [["Nb", "2g", 0, 0, 0.3289], ["Ni", "1c", 0.5, 0.5, 0], ["Ni", "2e", 0, 0.5, 0.5], ["Ni", "2h", 0.5, 0.5, 0.3376], ["Ni", "4i", 0, 0.5, 0.1736], ["Au", "1a", 0, 0, 0]], "relaxed_in": "r²SCAN", "starting_structure": "a guess, made by putting other elements into a known structure and scaling its cell"}, "values": {"plasma_frequency_eV": 2.72, "rms_fermi_velocity_1e5_m_per_s": 3.63, "resistivity_times_mean_free_path_1e-16_ohm_m2": 26.3, "lowest_plasma_frequency_eV": 1.66, "highest_plasma_frequency_eV": 3.11, "resistivity_times_mean_free_path_along_best_axis_1e-16_ohm_m2": 20.4, "resistivity_times_mean_free_path_along_worst_axis_1e-16_ohm_m2": 61.1}, "ground_state": {"method": "r²SCAN", "program": "dft", "energy_above_hull_meV_per_atom": 53, "magnetic_order": "none"}, "notes_on_the_results": {"notes": ["The plasma frequency is 3.11 eV in the ab plane and 1.66 along c, with a root mean square of 2.72. On their own k-mesh, these sums have 0.26 states per eV and atom at the Fermi level.", "The resistivity times λ is 20.4 × 10⁻¹⁶ Ω m² in the ab plane and 61.1 along c, with a harmonic mean of 26.3."]}, "run_times": {"this_property": ["r²SCAN single point with band energies (12 atoms, 324 k-points, bands at 60 k-points): 24 s on 4 vCPUs (AMD EPYC).", "r²SCAN single point with band energies, 7 runs (12 atoms, 324 k-points): from 9 s (bands at 355 k-points) to 26 s (bands at 320 k-points) on 16 vCPUs (AMD EPYC), summing to 1.8 min.", "BoltzTraP2, band interpolation and Boltzmann transport, 4 runs (12 atoms, 9 bands): from 3 s (60 irreducible k-points) to 8 s (889 irreducible k-points) on 4 vCPUs (AMD EPYC), summing to 20 s.", "Together these used 31 vCPU-minutes."]}}